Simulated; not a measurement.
{"reaction": "PtH2F4 + BH3 → PtH3F3 + BH2F", "what": "Exchange of ligands in the gas: F on Pt changes places with H on the B of BH3.", "about": "One reaction of two uncharged molecules in the gas. The first is a precursor for atomic layer or chemical vapour deposition, a fragment of one or the product of its earlier exchanges, and the other a co-reactant, etchant, by-product or radical that it may meet. Such reactions run where doses overlap, and are only analogues of those on a surface. The reaction was listed by rule, so the same pair may react faster in another way, and its molecules may never have been made. Each is taken as a monomer, though some, such as BH3 and many of Al's, dimerise. Formulas show which atoms are joined, and no multiple bonds.", "method": {"program": "PySCF 2.15.1, in Gaussian basis sets with density fitting. Elements beyond Kr have scalar-relativistic core potentials, and lighter ones no relativity.", "search": "The learned potential OrbMol-v2 searched each molecule's shapes, conformers and spins. It sought the path from random guesses with the bonds half made, and by drawing the free molecules together, and followed each saddle down on both sides. Isomers of one complex are taken to interconvert freely.", "structures": "The lowest few forms of each molecule and the lowest path's saddles were relaxed in ωB97X-D3(BJ), in def2-TZVP with def2-SVP on C and H. So were that path's intermediates, and the reactants' complex and the deepest one where the potential binds them by over 34 kJ/mol, in one whole spin. That functional also gave the harmonic vibrations (by finite differences), the dipoles, the Mayer bond orders and the Hirshfeld charges, whose free atoms are spherical, spin-restricted Hartree–Fock ones.", "energies": "Single points on those structures in def2-TZVPD, with no counterpoise correction. ωB97M-V is the main method, and each molecule has the spin that is lowest in it. Open shells are unrestricted, and so is a singlet saddle, pair's complex or molecule with a partly filled d shell, where ωB97X-D3(BJ) finds that lower. Those states were tested for stability only in that functional, from which the others start. The d⁰ molecules of Cr, Ru and Os were tested too, unless a doubt says otherwise, but are taken as open shells only where all four functionals prefer that by 8 kJ/mol or more, since exact exchange favours it. Other singlet molecules are restricted and untested. r²SCAN has no exact exchange, and usually puts barriers too low. Spin–orbit coupling is left out, but for the levels of free O, OH and halogen atoms, which are from separate first-order PBE0 runs in our DFT code.", "CCSD(T)": "On restricted Hartree–Fock orbitals with a frozen core, in def2-TZVPP, plus MP2's change on going to def2-QZVPP. It isn't extrapolated to a complete basis. Transition metals' outer s and p shells, and the d shells of Ga to Br and In to I, are correlated in these valence bases with no counterpoise correction, which overbinds their saddles and complexes (by up to 26 kJ/mol, or 39%, in a few tests in MP2).", "thermal_terms": "Ideal gases at 1 bar, of rigid rotors with unscaled harmonic vibrations, each in one conformer. The entropy of modes under about 100 cm⁻¹ is damped by Grimme's formula. All the methods share these terms."}, "known_errors": ["Against measurements on small molecules, ωB97M-V missed three of our five marks. Its reaction enthalpies are off by 7 kJ/mol on average (8%) in 27 cases with no transition metal, which passed, and by 20 (24%) in 14 with one, which missed. Its 16 rates of abstraction are off threefold on average, which passed. Its 12 other rates are off twentyfold, and their changes between like cases by 106%, which missed. The worst are its only two of transition metals: Ti(NMe2)4 with NH3 is ten million times too slow, for no known reason, and Fe(CO)4 with H2, which changes spin, 20,000 times too fast. Its 20 activation energies are off by 7 kJ/mol (42%), which missed. In that order CCSD(T), which lacks that Ti case, is off by 6%, 16%, elevenfold, eightfold and 21%. Four more cases have no calculated rate. Nearly all the rates are of silanes and germanes, and none is of Mo, W, Ru, Rh or Ir, nor of an exchange between centres, a silylation, an addition to an oxo or a transfer of O.", "In 47 random cases with a rate, most of them small, a separate search from other random starts gave one over ten times higher in 1 (2%), by 300,000 times, and over ten times lower in 2.", "DFT refines only the potential's lowest saddle for a stage, unless that fails. "], "molecules": {"PtH2F4": {"spin": "singlet", "reacting_bonds": ["Pt–F 2.10 Å, order 0.38"], "charges_e": ["Pt +0.69"], "dipole_D": 2.92, "symmetry_number": 1}, "BH3": {"spin": "singlet", "reacting_bonds": ["B–H 1.20 Å, order 0.98"], "charges_e": ["B +0.18"], "dipole_D": 0.0, "symmetry_number": 6}, "PtH3F3": {"spin": "triplet", "reacting_bonds": ["Pt–H 1.55 Å, order 0.85"], "charges_e": ["Pt +0.66"], "dipole_D": 3.68, "symmetry_number": 1}, "BH2F": {"spin": "singlet", "reacting_bonds": ["B–F 1.32 Å, order 1.21"], "charges_e": ["B +0.26"], "dipole_D": 0.79, "symmetry_number": 2}}, "reaction_enthalpy_at_298_K_kJ_mol": {"ωB97M-V": 109.0, "PBE0-D3(BJ)": 73.1, "r²SCAN-D4": 32.9, "CCSD(T)": 106.8, "range": "76.1 kJ/mol, 95% of their mean size", "signs": "agree"}, "of_which_zero_point_kJ_mol": 0.5, "reaction_entropy_at_298_K_J_mol_K": 26.7, "ωB97M-V_reaction_free_energy_at_1_bar_kJ_mol": {"100 °C": 99.1, "200 °C": 96.7, "300 °C": 94.4, "400 °C": 92.0}, "paths": [{"whole_spin": "singlet", "tries": 240, "path": "None was found, which doesn't show that the reaction is slow.", "lowest_complexes_found": [{"what": "the products' complex", "enthalpy_over_the_free_reactants_at_298_K_kJ_mol": {"ωB97M-V": -251.5, "PW6B95-D3(BJ)": -250.2, "PBE0-D3(BJ)": -253.0, "r²SCAN-D4": -255.8, "range": "5.6 kJ/mol, 2% of their mean size", "signs": "agree"}, "entropy_at_298_K_J_mol_K": -141.4, "parting": ["Pt–F 2.12 Å, order 0.24", "B–H 2.09 Å, order 0.12"], "forming": ["Pt–H 1.55 Å, order 0.80", "B–F 1.40 Å, order 0.88"], "other_bonds_between_the_two": ["Pt–B 2.49 Å, order 0.27"], "charge_on_the_first_reactants_atoms_e": -0.11}]}, {"whole_spin": "triplet", "tries": 240, "path": "None was found, which doesn't show that the reaction is slow."}], "doubts": ["An open 5d shell has strong spin–orbit coupling, which is left out, and can move these energies by tens of kJ/mol.", "Some of these results are doubtful; see the notes after them."], "notes_on_the_results": {"doubts": ["PtH3F3 didn't converge in PW6B95-D3(BJ).", "In ωB97X-D3(BJ) PtH3F3 has a singlet form at least 240 kJ/mol lower, in which a new H–H bond has formed, so it may not last.", "At 100 °C and 1 bar a complex's free energy in ωB97M-V is 198 kJ/mol under both the free reactants' and the products'. So once collisions have cooled it the pair can be held there."]}, "run_times": ["search over shapes, conformers and spins, with the learned potential OrbMol-v2, 4 runs (4 to 7 atoms): 12 to 41 s each on 4 vCPUs (AMD EPYC, Intel Xeon).", "ωB97X-D3(BJ) relaxations and vibrations, and single points in four functionals, in PySCF, 2 runs (7 atoms): 2,108 to 2,722 s each on 16 vCPUs (Intel Xeon).", "search for forms with the ligands in other places, with the learned potential OrbMol-v2 (7 atoms): 17 s on 4 vCPUs (AMD EPYC).", "ωB97X-D3(BJ) relaxations and vibrations, and single points in four functionals, in PySCF, 2 runs (4 atoms): 14 to 30 s each on 4 vCPUs (AMD EPYC).", "search for a reaction's path, with the learned potential OrbMol-v2, 4 runs (11 atoms): 197 to 248 s each on 16 vCPUs (AMD EPYC, Intel Xeon).", "ωB97X-D3(BJ) relaxation of a complex, its vibrations, and single points in four functionals, in PySCF (11 atoms): 918 s on 8 vCPUs (AMD EPYC).", "CCSD(T) in a triple-zeta basis, and MP2 in that and a quadruple-zeta one, in PySCF, 2 runs (7 atoms): 285 to 1,316 s each on 8 vCPUs (AMD EPYC).", "CCSD(T) in a triple-zeta basis, and MP2 in that and a quadruple-zeta one, in PySCF, 2 runs (4 atoms): 5 to 11 s each on 4 vCPUs (AMD EPYC)."]}